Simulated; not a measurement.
{"formula": "NiHf2S4", "space_group": "Cm", "property": "Bader charges", "method": {"name": "r²SCAN, with Bader's analysis of the density", "program": "our DFT code", "known_error": "In our tests on over 100 crystals, our DFT code's and VASP's mean charges of an element differed by 0.01 e in the median, and by about 0.3 e at most, in perchlorates, where our DFT code's match a calculation with all the electrons."}, "notes": ["A Bader charge is not an oxidation state: in a salt it's usually smaller, and in an alloy it also counts how the atoms share the space.", "Our own script averages the atoms' charges, and gives any maximum of the density on a bond between two like atoms of a non-metal or metalloid to those atoms.", "The values leave out spin–orbit coupling."], "caution": "The crystal's structure or ground state is in some doubt; see the notes after the results.", "structure": {"cell": {"a": 13.202, "b": 3.657, "c": 6.251, "beta": 118.33}, "sites": [["Ni", "2a", 0, 0, 0], ["Hf", "2a", 0.1776, 0, 0.5025], ["Hf", "2a", 0.6718, 0, 0.0093], ["S", "2a", 0.0508, 0, 0.7089], ["S", "2a", 0.3012, 0, 0.2972], ["S", "2a", 0.5464, 0, 0.2173], ["S", "2a", 0.8017, 0, 0.798]], "relaxed_in": "r²SCAN", "starting_structure": "a guess, made by putting other elements into another crystal's structure, and relaxing or resizing it with learned potentials"}, "values": {"mean_charges_e": {"Ni": 0.32, "Hf": 2.13, "S": -1.14}, "mean_basin_volumes_Å3": {"Ni": 12.3, "Hf": 12.2, "S": 24.0}}, "ground_state": {"method": "r²SCAN", "program": "our DFT code", "energy_above_hull_meV_per_atom": 13, "magnetic_order": "none"}, "notes_on_the_results": {"notes": ["The remaining notes are on the crystal's structure and ground state.", "In r²SCAN, a gap as narrow as this crystal's is often half the real one, or less."]}, "run_times": {"this_property": ["Our DFT code, r²SCAN single point with Bader charges (7 atoms, 288 k-points): 37 s on 4 vCPUs (AMD EPYC)."]}}